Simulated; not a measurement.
{"property": "how strain changes a point defect's energies", "host": "polar Hf0.5Zr0.5O2 with its cations ordered", "formula": "HfZrO4", "defect": "W on a site of Hf paired with an interstitial O", "symbol": "W_Hf–O_i", "method": "Plane-wave PAW DFT, in a supercell of 144 sites with one k-point away from Γ, Gaussian smearing of 0.01 eV and no symmetry, at 0 K and without vibrations, dispersion or spin–orbit coupling. Each charge starts from its own lowest site, structure and spin, which a search of many sites, rebonded shapes and random moves had found in r²SCAN and HSE06, without strain and with an older build. HSE06 relaxed the atoms to 0.005 eV/Å without strain, and to 0.01 at each strain of the series. DD-r²SCAN and r²SCAN each moved the atoms again, without strain. Each method has its own lattice and elastic constants, and its cutoff's middle is 510 eV in HSE06, 570 eV in DD-r²SCAN and 570 eV in r²SCAN. DD-r²SCAN is a dielectric-dependent global hybrid on r²SCAN, whose 20.5% of exact exchange is the inverse of r²SCAN's optical permittivity. Each relaxed cell was searched for lower electronic states, with an open shell's net spin held. A strained one starts from the unstrained structure and magnetic order, so another form may come lower under strain. Dipoles come from the stress less the perfect supercell's, averaged over the defect's own symmetry. Charged formation energies have Kumagai and Oba's correction, with r²SCAN's static permittivity and its slope in the strain. Their dipoles take the band edge's own slope, in place of the program's estimated offset.", "known_error": "Against measurements, and as a share of their mean size, HSE06 missed the volumes of 12 dopants in Si, Ge, GaAs and diamond by 20% on average, the pressure shifts of 16 levels in Si, Ge, GaAs and InP by 19%, and the traceless dipoles of 6 defects in Si and diamond by 26%, with every clear sign right. Most of those levels' shifts are largely the band's own. No other host was checked, and so no oxide or nitride.", "definitions": "Strain and stress are positive in tension. The conventional cell's a lies along x and its b in the plane of x and y, and tensors are listed as xx, yy, zz, yz, xz and xy. The elastic dipole is minus the formation energy's slope in the strain, with the atoms' chemical potentials fixed. The relaxation volume is that energy's slope in the pressure, where 1 Å³ is 6.24 meV/GPa. It's the crystal's change of volume at a fixed number of sites. An atom's listed neighbours are only its nearest, and may leave out bonds that are over about a tenth longer. A charged defect's values depend on where its electrons go, and have the Fermi level tied to the valence band's top unless they name the conduction band. Where a strain splits either edge, dipoles and slopes take its mean, while the series takes the highest valence state and the lowest conduction one. Under biaxial strain the crystal is a film on the named plane with a free face, and under uniaxial stress a bar along the named direction with free sides, both by linear elasticity. The values hold only for the printed form and its copies under the host's symmetry. Any form on an unlike site or along an unlike bond wasn't strained, though it can lie close in energy and have slopes of the other sign.", "notes": ["By the search it can also take the charge -6, -5 and -2, at which it wasn't strained.", "All the methods share a supercell and k-point that needn't have the host's symmetry. Where an unpaired electron has nearly equal orbitals to choose from, that can pick one or turn the dipole."], "host_crystal": {"space_group": "Pc", "a_b_c_Å": {"HSE06": [5.256, 5.046, 5.072], "DD-r²SCAN": [5.242, 5.034, 5.059], "r²SCAN": [5.265, 5.051, 5.078]}, "β_in_HSE06_degrees": 90.2, "volume_per_atom_Å3": {"HSE06": 11.21, "DD-r²SCAN": 11.13, "r²SCAN": 11.25}, "bulk_modulus_GPa": {"HSE06": 215, "DD-r²SCAN": 227, "r²SCAN": 214}, "elastic_constants_in_HSE06_GPa": {"C11": 370, "C12": 141, "C13": 105, "C22": 415, "C23": 132, "C25": 3, "C33": 406, "C35": 3, "C44": 95, "C46": -2, "C55": 88, "C66": 130}, "band_gap_eV": {"HSE06": 5.63, "DD-r²SCAN": 6.36, "r²SCAN": 4.47}, "gap_under_pressure_meV_per_GPa": {"HSE06": 10.9, "DD-r²SCAN": 13.5, "r²SCAN": 13.0}, "dipole_to_add_per_unit_charge_for_the_conduction_band_in_HSE06_eV": [-0.3, 3.6, 4.3, 0.0, 0.6, 0.0]}, "states": [{"charge": 2, "net_spin_μB": 0, "structure_in_HSE06": {"point_group_within_0.1_Å": "1", "in_words": "One W has 7 O at 1.83 to 2.13 Å, and lies 0.23 Å from a site of Hf, which in the perfect crystal has 7 neighbours at a mean 2.15 Å. One O has 1 O at 1.40 Å, 1 W at 2.00 Å and 1 Zr at 2.21 Å, and lies 0.69 Å from a site of O, which in the perfect crystal has 3 neighbours at a mean 2.10 Å. One O has 1 O at 1.40 Å and 2 Zr at 2.11 to 2.14 Å, and lies 0.74 Å from a site of O, which in the perfect crystal has 3 neighbours at a mean 2.10 Å.", "nearest_atoms_Å": ["W -0.29 -0.79 -1.39", "O 0.07 0.60 0.01", "O 0.24 0.21 1.35", "O -1.10 0.73 -2.00", "O 0.69 -2.02 -2.46", "O -1.46 -1.57 -0.06", "O -1.78 -1.65 -2.46", "O 1.40 0.23 -1.95", "Zr -0.66 2.12 1.45", "O 1.00 -1.81 -0.03", "Zr 2.18 -0.70 1.44"]}, "Bader_charges_and_volumes_in_HSE06": "W +3.22 e and 8.4 Å³; O -0.67 e and 8.9 Å³; O -0.70 e and 9.4 Å³; the perfect host's Hf +2.78 e and 9.7 Å³; the perfect host's O -1.38 e and 11.9 Å³; the perfect host's Zr +2.74 e and 9.8 Å³", "elastic_dipole_eV": {"HSE06": [6.1, -4.7, 7.3, 5.3, 2.1, -5.0], "DD-r²SCAN": [4.9, -5.7, 6.4, 5.5, 2.5, -5.0], "r²SCAN": [5.5, -4.4, 6.9, 5.2, 2.3, -4.7]}, "relaxation_volume_Å3": {"HSE06": 2.5, "DD-r²SCAN": 1.7, "r²SCAN": 2.3}, "relaxation_volume_with_the_Fermi_level_at_the_conduction_band_Å3": {"HSE06": 6.0, "DD-r²SCAN": 6.0, "r²SCAN": 6.5}, "slopes_of_the_formation_energy": {"meV_per_%_of_biaxial_strain": {"(0 0 1)": {"HSE06": 29, "DD-r²SCAN": 47, "r²SCAN": 30}}, "meV_per_%_of_strain_under_uniaxial_stress": {"[1 0 0]": {"HSE06": -63, "DD-r²SCAN": -56, "r²SCAN": -56}}}}, {"charge": 0, "net_spin_μB": 0, "structure_in_HSE06": {"point_group_within_0.1_Å": "1", "in_words": "One W has 5 O at 1.81 to 2.03 Å and 2 O at 2.20 to 2.21 Å, and lies 0.32 Å from a site of Hf, which in the perfect crystal has 7 neighbours at a mean 2.15 Å. One O lies between the sites, with 1 W at 1.91 Å, 1 Hf at 2.18 Å, 1 Zr at 2.20 Å and 2 O at 2.27 to 2.28 Å. One O lies between the sites, with 1 W at 1.81 Å and 2 Zr at 2.40 to 2.41 Å. A site of O, which in the perfect crystal has 3 neighbours at a mean 2.11 Å, is empty, with 1 W at 1.92 Å, 1 Zr at 2.22 Å and 1 Hf at 2.23 Å from its middle. The host's other largest moves are O by 0.67 Å, O by 0.39 Å and O by 0.34 Å.", "nearest_atoms_Å": ["O -0.06 0.86 0.82", "O -0.25 -0.49 -0.99", "W 0.64 -0.89 0.53", "O 2.29 -0.16 -0.15", "O -0.67 -2.02 1.38", "O 1.10 -0.27 2.41", "Zr 0.17 1.55 2.90", "Hf -2.10 1.56 0.53", "O 1.50 -2.41 -0.80", "O 1.83 -2.41 1.62", "Zr 0.27 1.50 -2.23", "O -1.74 0.68 2.50", "Zr -2.31 -1.13 -2.07", "O -1.39 -2.64 -1.13"]}, "Bader_charges_and_volumes_in_HSE06": "W +3.19 e and 8.5 Å³; O -1.21 e and 10.1 Å³; O -1.15 e and 10.9 Å³", "elastic_dipole_eV": {"HSE06": [9.3, 3.4, 7.0, 3.3, -0.5, -1.4], "DD-r²SCAN": [9.0, 3.5, 7.2, 3.5, -0.4, -1.3], "r²SCAN": [9.2, 4.0, 7.4, 3.1, -0.5, -1.2]}, "relaxation_volume_Å3": {"HSE06": 5.1, "DD-r²SCAN": 4.8, "r²SCAN": 5.3}, "slopes_of_the_formation_energy": {"meV_per_%_of_biaxial_strain": {"(0 0 1)": {"HSE06": -86, "DD-r²SCAN": -82, "r²SCAN": -87}}, "meV_per_%_of_strain_under_uniaxial_stress": {"[1 0 0]": {"HSE06": -72, "DD-r²SCAN": -67, "r²SCAN": -67}}}}, {"charge": -1, "net_spin_μB": 1, "structure_in_HSE06": {"point_group_within_0.04_Å": "1", "in_words": "One W has 7 O at 1.85 to 2.24 Å, and lies 0.30 Å from a site of Hf, which in the perfect crystal has 7 neighbours at a mean 2.15 Å. One O lies between the sites, with 1 W at 1.99 Å, 1 Hf at 2.11 Å, 1 Zr at 2.15 Å and 2 O at 2.30 to 2.34 Å. One O lies between the sites, with 1 W at 1.85 Å and 2 Zr at 2.30 to 2.38 Å. A site of O, which in the perfect crystal has 3 neighbours at a mean 2.11 Å, is empty, with 1 W at 1.92 Å, 1 Zr at 2.19 Å and 1 Hf at 2.20 Å from its middle. The host's other largest moves are O by 0.61 Å and O by 0.43 Å. The largest moments, in μB, are 0.77 on W.", "nearest_atoms_Å": ["O -0.07 0.90 0.84", "O -0.26 -0.45 -1.01", "W 0.66 -0.93 0.52", "O 2.32 -0.17 -0.20", "O -0.80 -2.06 1.53", "O 1.08 -0.33 2.47", "Hf -2.07 1.51 0.55", "Zr 0.17 1.49 2.89", "O 1.79 -2.44 1.60", "Zr 0.26 1.44 -2.21", "O 1.55 -2.47 -0.84", "Zr -2.28 -1.15 -2.04", "O -1.76 0.66 2.54", "O -1.35 -2.64 -1.08"]}, "Bader_charges_and_volumes_in_HSE06": "W +2.85 e and 9.7 Å³; O -1.27 e and 10.1 Å³; O -1.21 e and 10.9 Å³", "elastic_dipole_eV": {"HSE06": [5.3, 4.3, 9.2, 2.1, -1.8, -0.2], "DD-r²SCAN": [5.4, 4.7, 9.7, 2.3, -2.0, -0.3], "r²SCAN": [5.5, 4.7, 10.0, 2.1, -2.0, -0.2]}, "relaxation_volume_Å3": {"HSE06": 4.7, "DD-r²SCAN": 4.8, "r²SCAN": 5.1}, "relaxation_volume_with_the_Fermi_level_at_the_conduction_band_Å3": {"HSE06": 3.0, "DD-r²SCAN": 2.6, "r²SCAN": 3.0}, "slopes_of_the_formation_energy": {"meV_per_%_of_biaxial_strain": {"(0 0 1)": {"HSE06": -42, "DD-r²SCAN": -43, "r²SCAN": -42}}, "meV_per_%_of_strain_under_uniaxial_stress": {"[1 0 0]": {"HSE06": -25, "DD-r²SCAN": -23, "r²SCAN": -23}}}}], "levels": [{"transition": "(+2/0)", "above_the_valence_band_eV": {"HSE06": 1.89, "DD-r²SCAN": 2.18, "r²SCAN": 1.03}, "growth_of_its_distance_from_the_valence_band_meV_per_GPa": {"HSE06": 8, "DD-r²SCAN": 10, "r²SCAN": 9}, "growth_of_its_distance_from_the_conduction_band_meV_per_GPa": {"HSE06": 3, "DD-r²SCAN": 4, "r²SCAN": 4}}, {"transition": "(0/-1)", "above_the_valence_band_eV": {"HSE06": 3.45, "DD-r²SCAN": 3.71, "r²SCAN": 2.81}, "growth_of_its_distance_from_the_valence_band_meV_per_GPa": {"HSE06": -2, "DD-r²SCAN": 0, "r²SCAN": -1}, "growth_of_its_distance_from_the_conduction_band_meV_per_GPa": {"HSE06": 13, "DD-r²SCAN": 13, "r²SCAN": 14}}], "agreement_of_the_methods": "Each of the defect's volumes and slopes has 3 methods. Of the 13 that aren't close to zero, they agree on every sign, and their range is a median 8% of the largest size. They agree on the order of the charges' volumes.", "series_in_HSE06": {"hydrostatic_pressure": {"volume_change_%": [-1.5, 0.0, 1.5], "pressure_GPa": [3.38, 0.0, -3.06], "band_gap_eV": [5.668, 5.627, 5.598], "charge_+2": {"change_in_formation_energy_meV": [43, 0, -71], "the_same_at_the_conduction_band_meV": [126, 0, -128], "mean_distance_from_W_to_its_6_nearest_O_Å": [1.952, 1.957, 1.963], "mean_distance_from_O_to_its_1_nearest_O_Å": [1.399, 1.402, 1.404]}, "charge_0": {"change_in_formation_energy_meV": [101, 0, -105], "mean_distance_from_W_to_its_5_nearest_O_Å": [1.92, 1.922, 1.923], "mean_distance_from_O_to_its_1_nearest_W_Å": [1.857, 1.859, 1.862]}, "charge_-1": {"change_in_formation_energy_meV": [96, 0, -89], "mean_distance_from_W_to_its_3_nearest_O_Å": [1.93, 1.935, 1.939], "mean_distance_from_O_to_its_1_nearest_W_Å": [1.915, 1.919, 1.924]}, "(+2/0)_above_the_valence_band_eV": [1.915, 1.886, 1.869], "(0/-1)_above_the_valence_band_eV": [3.446, 3.451, 3.467]}, "biaxial_strain_on_(0 0 1)": {"strain_%": [-2.0, -1.0, 0.0, 1.0, 2.0], "stress_GPa": [-10.21, -4.89, 0.0, 4.36, 8.01], "volume_change_per_unit_strain": 1.42, "band_gap_eV": [5.648, 5.638, 5.627, 5.625, 5.643], "rise_of_the_valence_top_beyond_its_mean_slope_meV": [0, -1, 0, -4, -19], "charge_+2": {"change_in_formation_energy_meV": [-88, -37, 0, 6, -32], "the_same_at_the_conduction_band_meV": [-45, -14, 0, 2, 1], "mean_distance_from_W_to_its_6_nearest_O_Å": [1.946, 1.951, 1.957, 1.963, 1.971], "mean_distance_from_O_to_its_1_nearest_O_Å": [1.399, 1.4, 1.402, 1.404, 1.406]}, "charge_0": {"change_in_formation_energy_meV": [104, 70, 0, -101, -226], "mean_distance_from_W_to_its_5_nearest_O_Å": [1.92, 1.92, 1.922, 1.924, 1.927], "mean_distance_from_O_to_its_1_nearest_W_Å": [1.85, 1.854, 1.859, 1.867, 1.874]}, "charge_-1": {"change_in_formation_energy_meV": [18, 27, 0, -52, -121], "mean_distance_from_W_to_its_3_nearest_O_Å": [1.921, 1.926, 1.935, 1.945, 1.959], "mean_distance_from_O_to_its_1_nearest_W_Å": [1.91, 1.914, 1.919, 1.927, 1.938]}, "(+2/0)_above_the_valence_band_eV": [1.982, 1.939, 1.886, 1.832, 1.789], "(0/-1)_above_the_valence_band_eV": [3.365, 3.408, 3.451, 3.5, 3.556]}, "uniaxial_stress_along_[1 0 0]": {"strain_%": [-1.0, 0.0, 1.0], "stress_GPa": [-3.24, 0.0, 2.98], "volume_change_per_unit_strain": 0.55, "band_gap_eV": [5.607, 5.627, 5.648], "charge_+2": {"change_in_formation_energy_meV": [61, 0, -67], "the_same_at_the_conduction_band_meV": [22, 0, -24], "mean_distance_from_W_to_its_6_nearest_O_Å": [1.955, 1.957, 1.959], "mean_distance_from_O_to_its_1_nearest_O_Å": [1.401, 1.402, 1.402]}, "charge_0": {"change_in_formation_energy_meV": [65, 0, -79], "mean_distance_from_W_to_its_5_nearest_O_Å": [1.921, 1.922, 1.922], "mean_distance_from_O_to_its_1_nearest_W_Å": [1.858, 1.859, 1.861]}, "charge_-1": {"change_in_formation_energy_meV": [19, 0, -30], "mean_distance_from_W_to_its_3_nearest_O_Å": [1.932, 1.935, 1.937], "mean_distance_from_O_to_its_1_nearest_W_Å": [1.919, 1.919, 1.921]}, "(+2/0)_above_the_valence_band_eV": [1.888, 1.886, 1.88], "(0/-1)_above_the_valence_band_eV": [3.405, 3.451, 3.5]}}, "run_times": ["HSE06 relaxation and search for lower states of the perfect supercell, in the DFT code (144 atoms): 38 s on one H100.", "HSE06 relaxation and search for lower states, in the DFT code, 3 runs (145 atoms): 40 to 60 s each on one H100.", "HSE06 relaxations and searches for lower states under strain of the perfect supercell, in the DFT code, 2 runs (144 atoms): 71 to 140 s each on one H200.", "HSE06 relaxations and searches for lower states under strain of the perfect supercell, in the DFT code (144 atoms): 72 s on one H100.", "HSE06 relaxations and searches for lower states under strain, in the DFT code, 3 runs (145 atoms): 261 to 343 s each on one H100.", "DD-r²SCAN relaxation and search for lower states of the perfect supercell, in the DFT code (144 atoms): 51 s on one H100.", "DD-r²SCAN relaxation and search for lower states, in the DFT code, 3 runs (145 atoms): 60 to 82 s each on one H100.", "r²SCAN relaxation and search for lower states of the perfect supercell, in the DFT code (144 atoms): 185 s on 8 vCPUs (AMD EPYC).", "r²SCAN relaxation and search for lower states, in the DFT code, 3 runs (145 atoms): 341 to 885 s each on 8 vCPUs (AMD EPYC, Intel Xeon)."]}